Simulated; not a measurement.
{"formula": "Cm2O2(SO4)", "space_group": "C2/c", "property": "effective masses", "method": {"name": "r²SCAN without spin–orbit coupling or phonons, as the bare bands' conductivity masses, averaged over each edge's carriers at 300 K", "program": "The DFT code and BoltzTraP2 26.3.1"}, "notes": ["A carrier's mass is the harmonic mean over directions.", "The distance to the next band is the least at one k-point, among the states within 0.1 eV of the edge.", "The moments are held in their order, which a real crystal may have lost at 300 K. Another order, even of nearly the same energy, can halve or double a heavy mass.", "Values are capped at 50 mₑ. A heavier mass is only rough, and the interpolation's noise can make it far too light.", "In reality an actinide's 5f bands are much changed by spin–orbit coupling and by correlation, which are left out, so the figures for any edge that is made of them are only a rough guide.", "Coordinates of k are in the reciprocal axes of the conventional cell.", "The remaining notes are on the crystal's structure and ground state.", "Rough estimates, from structures that learned potentials relaxed, put some other structures of this formula higher, and DFT didn't calculate them.", "Nearly all the compounds of Cm from which the hull is built are copies of like elements' compounds, so a missing competing phase is likelier than usual.", "The gap in r²SCAN is typically 20 to 30% too narrow, by our tests.", "With spin–orbit coupling a gap in r²SCAN is usually too narrow, so it needn't be nearer the real one than the gap without.", "r²SCAN can choose the wrong magnetic order, or give one to a crystal that really has none."], "caution": "Some of these results are doubtful; see the notes after them.", "structure": {"cell": {"a": 13.965, "b": 4.213, "c": 8.183, "beta": 107.29}, "sites": [["Cm", "8f", 0.1684, 0.007, 0.0839], ["S", "4e", 0, 0.4434, 0.25], ["O", "8f", 0.0011, 0.2357, 0.3976], ["O", "8f", 0.0914, 0.3606, 0.7946], ["O", "8f", 0.2464, 0.485, 0.6231]], "relaxed_in": "r²SCAN", "starting_structure": "a guess, made by putting other elements into another crystal's structure, with its cell estimated from like compounds, by learned potentials and a fit to DFT's volumes"}, "values": {"electron_mass_mₑ": 8.2, "electron_masses_by_direction_mₑ": {"at 19° from the normal to the bc plane": 5.9, "along b": 9.7, "at 19° from c": 10}, "electron_density_of_states_mass_mₑ": 4.6, "effective_density_of_conduction_states_at_300_K_per_cm3": 2.4e+20, "conduction_bottom_at": "Γ", "distance_to_the_next_conduction_band_of_its_spin_eV": 0.03, "hole_mass_mₑ": 4.1, "hole_masses_by_direction_mₑ": {"along c": 2.5, "along b": 3.1, "normal to the bc plane": "over 50"}, "hole_density_of_states_mass_mₑ": 6.6, "effective_density_of_valence_states_at_300_K_per_cm3": 4.2e+20, "valence_top_at": "zone-boundary point k = (0.5, 0.5, 0)", "distance_to_the_next_valence_band_of_its_spin_eV": 0.13}, "ground_state": {"method": "r²SCAN", "program": "dft", "energy_above_hull_meV_per_atom": 0, "magnetic_order": "antiferromagnetic"}, "notes_on_the_results": {"notes": ["Holes, whose edge lies at the zone-boundary point k = (0.5, 0.5, 0): 2.50 mₑ along c, 3.09 along b and 7700 normal to the bc plane, with a harmonic mean of 4.15. Their density-of-states mass, with all bands and valleys, is 6.59 mₑ. At the edge's own wavevector, the next band of its spin lies 0.24 eV lower. Among the states within 0.1 eV of the edge, that vertical distance falls to about 0.13 eV."], "on_the_method": {"known_error": "We have no test on magnets or on bands as narrow as its electrons' and holes', whose masses depend strongly on the functional, and whose real carriers often hop as small polarons."}}, "run_times": {"this_property": ["r²SCAN single point with band energies, 5 runs (18 atoms, 200 k-points, spin-polarised): from 71 s to 5.2 min (both of those: bands at 320 k-points) on 16 vCPUs, summing to 15 min.", "BoltzTraP2, band interpolation and Boltzmann transport (18 atoms, 32 bands, 418 irreducible k-points): 13 s on 4 vCPUs (AMD EPYC).", "Together these used 4.0 vCPU-hours."]}}